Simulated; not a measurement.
{"formula": "MgRhPt", "space_group": "Imma", "property": "plasma frequency and Fermi velocity", "method": {"name": "r²SCAN", "program": "The DFT code and BoltzTraP2 26.3.1", "known_error": "In our tests on 28 metals, its plasma frequencies missed the measured ones by 13% in the median and were mostly too high, most of all in the magnets Fe and FeSn, at 1.7 and 2.6 times the measured."}, "notes": ["BoltzTraP2 interpolated the bands from 865 irreducible k-points. The sums over the Fermi surface are at 300 K, without spin–orbit coupling. The plasma frequency is Drude's, unscreened. All electrons are taken to have one mean free path λ, which isn't calculated. Correlations that make electrons heavier are left out."], "structure": {"cell": {"a": 5.22, "b": 5.136, "c": 7.367}, "sites": [["Mg", "4e", 0, 0.25, 0.6296], ["Pt", "4c", 0.25, 0.25, 0.25], ["Rh", "4a", 0, 0, 0]], "relaxed_in": "r²SCAN", "starting_structure": "a guess, made by putting other elements into a structure that a learned potential had relaxed, and scaling its cell"}, "values": {"plasma_frequency_eV": 5.0, "rms_fermi_velocity_1e5_m_per_s": 5.69, "resistivity_times_mean_free_path_1e-16_ohm_m2": 12.2, "lowest_plasma_frequency_eV": 4.88, "highest_plasma_frequency_eV": 5.1, "resistivity_times_mean_free_path_along_best_axis_1e-16_ohm_m2": 11.8, "resistivity_times_mean_free_path_along_worst_axis_1e-16_ohm_m2": 12.6}, "ground_state": {"method": "r²SCAN", "program": "dft", "energy_above_hull_meV_per_atom": 155, "magnetic_order": "none"}, "notes_on_the_results": {"notes": ["The plasma frequency is 5.10 eV along b, 5.02 along a and 4.88 along c, with a root mean square of 5.00. On their own k-mesh, these sums have 0.49 states per eV and atom at the Fermi level.", "The resistivity times λ is 11.8 × 10⁻¹⁶ Ω m² along a, 12.2 along b and 12.6 along c, with a harmonic mean of 12.2."]}, "run_times": {"this_property": ["r²SCAN single point with band energies (6 atoms, 8×8×8 k-mesh, bands at 125 k-points): 16 s on 4 vCPUs (AMD EPYC).", "r²SCAN single point with band energies, 4 runs (6 atoms, 8×8×8 k-mesh): from 8 s (bands at 320 k-points) to 11 s (bands at 865 k-points) on 16 vCPUs (AMD EPYC), summing to 38 s.", "BoltzTraP2, band interpolation and Boltzmann transport, 3 runs (6 atoms, 8 bands): from 9 s (125 irreducible k-points) to 21 s (865 irreducible k-points) on 4 vCPUs (AMD EPYC), summing to 44 s.", "Together these used 14 vCPU-minutes."]}}